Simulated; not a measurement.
{"material": "Ibam Ba₂ZnAs₂(010) on F-43m HoAuSn(100)", "family": "junctions of semiconductors and insulators", "design": {"substrate": "HoAuSn", "film": "Ba2ZnAs2", "fit": 1}, "method": "One abrupt interface between two stoichiometric slabs in vacuum, at 0 K, with the film strained to the substrate. Indices are on the axes of each space group's standard setting. Each crystal was relaxed beforehand in r²SCAN+rVV10 in VASP. The learned potential PET-MAD ranked its faces and endings, and with D3 chose the arrangement, and but for magnetic metals and some other magnets set the film's thinning and inner displacements and each slab's far face, which DFT holds as they are. r²SCAN+rVV10 in our DFT code (PAW, 480 eV, dipole correction) relaxed up to 6 Å on each side of the interface, and the same atoms of each slab alone, for up to three pairs of endings. The values are those of the pair with the highest work of separation less the cost of its two cuts, which is the potential's less what the bare slabs gain in DFT. Band edges are those of the unstrained bulk crystals in HSE06, plus any spin–orbit shift from r²SCAN in VASP, lined up by the atoms' potentials in each slab's middle, and followed to the interface along any field there.", "check_against_measurements": {"summary": "The valence offsets were compared with published measurements on 103 pairs, whatever face was measured, and the conduction offsets on 40, many of them derived from measured gaps. They were 0.91 and 0.93 eV off (root mean square). Half of the valence offsets were within 0.38 eV, but 19 missed by over 1 eV, and the worst by 3.9 eV. Sorted afterwards, those with a face that is said to be made neutral by a partly filled plane, or with a warning of a field, did no better than predicting no change, and those with a gap of over 6 eV were about 1.2 eV off. The work and the dipole are unchecked. About a fifth of the library was added after this comparison: most of its magnets, ordered alloys and semimetals, every crystal of over 24 atoms, and those with Pr, Nd or a noble gas.", "properties": {"valence offset": {"bar": "missed, with a mean error in a change of 0.92 eV, against a bar of 0.35 and 1.76 for predicting no change", "least_change_taken_as_resolved": "0.95 eV"}, "conduction offset": {"bar": "missed, with a mean error in a change of 0.70 eV, against a bar of 0.35 and 1.42 for predicting no change", "least_change_taken_as_resolved": "0.95 eV"}}}, "known_limit": "Where our DFT code holds a lanthanide's 4f shell in the core, it uses pslibrary's PAW files with an added f projector. That projector was set by agreement with VASP, so a repeat in VASP isn't wholly independent. Our DFT code often warns that a k-mesh, which is shifted off Γ, lacks the crystal's symmetry. For 107 bulk crystals with that warning, the HSE06 gaps were within 0.1 eV of VASP's. Its effect on the slabs is untested.", "warnings": ["The 4f electrons of Ho are held in the core, as for a trivalent atom, by pslibrary's PAW files with an added f projector that was set by agreement with VASP.", "Nothing tests how far the two crystals would react in time, or whether this interface could be grown. Other faces, endings or oxygen contents can give very different values."], "caution": "Some of these results are doubtful; see the notes after them.", "substrate": {"formula": "HoAuSn", "space_group": "F-43m", "lattice_lengths_A": [6.638, 6.638, 6.638], "face": "(100)", "cells_in_the_ending": 2, "outer_planes_before_relaxing": "Au, Ho₂Sn₂ at 1.7 Å", "on_the_relaxed_bare_face": "each element's outermost atom lies at a depth of 0.0 Å for Au, 1.1 Å for Sn and 1.2 Å for Ho", "hse06_gap_eV": 0.04, "r2scan_rvv10_gap_without_spin_orbit_coupling_eV": 0.12, "spin_orbit_coupling_included": true, "bare_ionisation_energy_eV": 3.81, "bare_electron_affinity_eV": 3.77}, "film": {"formula": "Ba2ZnAs2", "space_group": "Ibam", "lattice_lengths_A": [6.881, 13.437, 6.543], "face": "(010)", "cells_in_the_ending": 1, "outer_planes_before_relaxing": "Ba₂, As₂ at 0.4 Å, Zn₂ at 1.9 Å", "on_the_relaxed_bare_face": "each element's outermost atom lies at a depth of 0.0 Å for Ba, 0.5 Å for As and 1.9 Å for Zn", "note": "The lattice lengths are the unstrained crystal's, and the bare levels the strained film's.", "hse06_gap_eV": 1.12, "r2scan_rvv10_gap_without_spin_orbit_coupling_eV": 0.87, "spin_orbit_coupling_included": true, "bare_ionisation_energy_eV": 2.87, "bare_electron_affinity_eV": 1.76}, "fit": "1 cell of Ba₂ZnAs₂(010) on 2 of HoAuSn(100), with [100] along [001], in 44.1 Å² and 82 atoms; the film is strained by +1.5% and −3.5% in the plane and +1.1% along its normal", "values": {"valence_offset_eV": -0.99, "conduction_offset_eV": 0.09, "work_of_separation_J_per_m2": 1.25, "shortest_distance_across_A": 2.86, "interface_dipole_eV": -1.92, "alignment": "between types I and II, as the two conduction edges are nearly level"}, "standard_errors": {}, "definitions": {"valence_offset_eV": "The film's valence edge less the substrate's.", "conduction_offset_eV": "The film's conduction edge less the substrate's.", "work_of_separation_J_per_m2": "The energy to part the interface into two relaxed slabs, with the film still strained.", "shortest_distance_across_A": "The shortest distance between an atom of the substrate and one of the film.", "interface_dipole_eV": "How far joining raises the film's levels against the substrate's, from where a common vacuum level puts them."}, "search": ["the learned potential PET-MAD, with D3's dispersion, relaxed 32 placings, and has a work of separation of 1.29 J/m² for this one", "HoAuSn(100) is made neutral by a partly filled outer plane, and ends, before relaxing and in 2 cells of its face, in Au, Ho₂Sn₂ at 1.7 Å", "Ba₂ZnAs₂ ends, before relaxing and in one cell of its face, in Ba₂, As₂ at 0.4 Å, Zn₂ at 1.9 Å", "the potential has no spin, and was given Y in place of Ho"], "other_endings": [], "bonding": "shortest distance across 2.86 Å (As–Au, the film's atom first); contacts within 1.17 times their covalent radii and 0.7 Å of both atoms' shortest: As–Au 4.5 per nm² at 2.86–2.89 Å, Ba–Au 4.5 per nm² at 3.30 Å, As–Ho 4.5 per nm² at 3.35–3.39 Å, Ba–Sn 4.5 per nm² at 3.38 Å", "structure": {"cell_A": [[4.694, 4.694, 0.0], [-4.694, 4.694, 0.0], [0.0, 0.0, 64.0]], "symbols": "Au Ho Sn Ho Sn Au Au Ho Sn Ho Sn Au Au Ho Sn Ho Sn Au Au Ho Sn Ho Sn Au Au Ho Sn Ho Sn Au Au Ho Sn Ho Sn Au Au Ho Sn Ho Sn Au Ba Ba As As Zn Zn As As Ba Ba Ba Ba As As Zn Zn As As Ba Ba Ba Ba As As Zn Zn As As Ba Ba Ba Ba As As Zn Zn As As Ba Ba", "substrate_atoms": 42, "positions_from_the_learned_potential_A": [[-2.35, 4.69, 7.75], [4.48, 4.7, 9.03], [2.34, 6.96, 8.94], [0.21, 4.7, 9.04], [2.34, 2.43, 8.93], [-0.0, 7.05, 10.68], [-0.0, 2.35, 10.68], [-2.35, 7.04, 12.36], [0.01, 4.69, 12.37], [-2.35, 2.35, 12.36], [4.68, 4.69, 12.37], [-2.35, 4.69, 14.04], [2.35, 4.69, 14.04], [0.0, 0.0, 15.7], [-2.35, 2.35, 15.7], [0.0, 4.69, 15.7], [2.35, 2.35, 15.7], [0.0, 7.04, 17.36], [0.0, 2.35, 17.36], [2.35, 2.35, 19.02], [0.0, 4.69, 19.02], [-2.35, 2.35, 19.02], [0.0, 0.0, 19.02], [-2.35, 4.69, 20.68], [2.35, 4.69, 20.68], [0.0, 0.0, 22.34], [-2.35, 2.35, 22.34], [0.0, 4.69, 22.34], [2.35, 2.35, 22.34], [0.0, 7.04, 24.0], [0.0, 2.35, 24.0], [2.34, 2.35, 25.66], [0.0, 4.7, 25.69], [2.35, 7.04, 25.66], [-0.0, 9.37, 25.7], [-2.35, 4.69, 27.35], [2.36, 4.69, 27.35], [0.04, 9.22, 29.16], [2.34, 7.02, 28.94], [-0.03, 4.85, 29.13], [2.36, 2.37, 28.95], [-0.0, 2.36, 30.52], [-4.52, 4.84, 56.25], [-0.2, 4.46, 56.25], [2.12, 6.79, 55.77], [-2.15, 7.21, 55.77], [-0.01, 7.0, 54.33], [2.34, 4.66, 54.33], [0.2, 4.87, 52.93], [-0.23, 9.13, 52.93], [-2.61, 6.75, 52.45], [-2.11, 2.56, 52.45], [0.23, 4.9, 49.5], [-0.26, 9.09, 49.5], [-2.59, 6.78, 49.06], [-2.13, 2.52, 49.06], [-0.01, 2.3, 47.6], [-2.36, 4.65, 47.61], [-4.47, 4.86, 46.15], [-0.25, 4.43, 46.15], [2.08, 6.74, 45.7], [-2.11, 7.25, 45.7], [-4.46, 4.9, 42.71], [-0.26, 4.4, 42.71], [2.1, 6.78, 42.27], [-2.13, 7.21, 42.27], [-0.01, 7.0, 40.81], [2.33, 4.65, 40.82], [0.22, 4.86, 39.36], [-0.25, 9.13, 39.36], [-2.61, 6.74, 38.91], [-2.11, 2.55, 38.91], [0.22, 4.88, 35.99], [-0.26, 9.12, 35.99], [-2.58, 6.75, 35.49], [-2.15, 2.54, 35.48], [-0.01, 2.31, 34.04], [-2.37, 4.65, 34.0], [0.22, 0.25, 32.49], [-0.24, 4.37, 32.52], [1.96, 6.72, 32.31], [-1.96, 7.29, 32.32]], "relaxed_positions_A": [[-2.35, 4.69, 7.75], [4.48, 4.7, 9.03], [2.34, 6.96, 8.94], [0.21, 4.7, 9.04], [2.34, 2.43, 8.93], [-0.0, 7.05, 10.68], [-0.0, 2.35, 10.68], [-2.35, 7.04, 12.36], [0.01, 4.69, 12.37], [-2.35, 2.35, 12.36], [4.68, 4.69, 12.37], [-2.35, 4.69, 14.04], [2.35, 4.69, 14.04], [0.0, 0.0, 15.7], [-2.35, 2.35, 15.7], [0.0, 4.69, 15.7], [2.35, 2.35, 15.7], [0.0, 7.04, 17.36], [0.0, 2.35, 17.36], [2.35, 2.35, 19.02], [0.0, 4.69, 19.02], [-2.35, 2.35, 19.02], [0.0, 0.0, 19.02], [-2.35, 4.69, 20.68], [2.35, 4.69, 20.68], [0.0, 0.0, 22.34], [-2.35, 2.35, 22.34], [0.0, 4.69, 22.34], [2.35, 2.35, 22.34], [0.0, 7.04, 24.0], [0.0, 2.35, 24.0], [2.34, 2.35, 25.64], [0.0, 4.7, 25.67], [2.35, 7.04, 25.64], [-0.0, 9.38, 25.67], [-2.35, 4.69, 27.3], [2.35, 4.69, 27.32], [0.04, 9.25, 29.1], [2.3, 7.02, 28.9], [-0.04, 4.83, 29.08], [2.39, 2.36, 28.9], [-0.0, 2.35, 30.42], [-4.52, 4.85, 56.22], [-0.2, 4.47, 56.22], [2.12, 6.8, 55.74], [-2.14, 7.22, 55.74], [-0.01, 7.01, 54.3], [2.34, 4.66, 54.3], [0.21, 4.88, 52.9], [-0.23, 9.13, 52.9], [-2.61, 6.76, 52.41], [-2.11, 2.57, 52.41], [0.24, 4.91, 49.47], [-0.26, 9.1, 49.47], [-2.59, 6.79, 49.03], [-2.12, 2.52, 49.02], [-0.01, 2.31, 47.57], [-2.36, 4.66, 47.57], [-4.47, 4.87, 46.12], [-0.25, 4.44, 46.12], [2.09, 6.75, 45.67], [-2.11, 7.25, 45.67], [-4.46, 4.91, 42.68], [-0.26, 4.4, 42.68], [2.1, 6.79, 42.23], [-2.12, 7.22, 42.23], [-0.01, 7.0, 40.78], [2.34, 4.66, 40.78], [0.22, 4.87, 39.33], [-0.25, 9.13, 39.32], [-2.61, 6.75, 38.88], [-2.11, 2.56, 38.88], [0.22, 4.88, 35.92], [-0.24, 9.13, 35.92], [-2.58, 6.76, 35.47], [-2.14, 2.55, 35.46], [-0.01, 2.31, 33.97], [-2.36, 4.66, 33.94], [0.23, 0.27, 32.41], [-0.24, 4.38, 32.44], [1.97, 6.73, 32.25], [-1.97, 7.29, 32.26]], "largest_force_eV_per_A": 0.011}, "notes_on_the_results": {"warnings": ["Alone, the slab of HoAuSn has states deep in its gap, as a face that isn't fully reconstructed does. Its bare levels, the dipole and the work may therefore be far from a real surface's, and so may the line-up where the crystals hardly bond.", "r²SCAN all but closes HoAuSn's gap, so its edges are less sure."]}, "run_times": ["structure search with the learned potential PET-MAD and D3 (82 atoms): 131 s on 16 vCPUs (AMD EPYC).", "r²SCAN+rVV10 potentials and edges of a bulk crystal in our DFT code, 2 runs (3 to 10 atoms): 5 to 11 s each on 16 vCPUs (AMD EPYC).", "HSE06 band edges of a bulk crystal in our DFT code (3 atoms): 20 s on 16 vCPUs (AMD EPYC).", "HSE06 band edges of a bulk crystal in our DFT code (10 atoms): 13 s on 16 vCPUs (AMD EPYC).", "r²SCAN+rVV10 relaxation of a slab in our DFT code, 3 runs (40 to 82 atoms): 78 to 848 s each on 16 vCPUs (AMD EPYC, Intel Xeon).", "r²SCAN+rVV10 single point of a slab in our DFT code, 3 runs (40 to 82 atoms): 27 to 397 s each on 16 vCPUs (AMD EPYC, Intel Xeon)."]}